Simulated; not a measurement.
{"material": "Pa-3 SrN₂O₆(110) on P-4m2 InGaSb₂(100) [zincblende (110)]", "family": "junctions of semiconductors and insulators", "design": {"substrate": "InGaSb2", "film": "SrN2O6", "fit": 1}, "method": "One abrupt interface between two stoichiometric slabs in vacuum, at 0 K, with the film strained to the substrate. Indices are on the axes of each space group's standard setting. Each crystal was relaxed beforehand in r²SCAN+rVV10 in VASP. The learned potential PET-MAD ranked its faces and endings, and with D3 chose the arrangement, and but for magnetic metals and some other magnets set the film's thinning and inner displacements and each slab's far face, which DFT holds as they are. r²SCAN+rVV10 in our DFT code (PAW, 480 eV, dipole correction) relaxed up to 6 Å on each side of the interface, and the same atoms of each slab alone, for up to three pairs of endings. The values are those of the pair with the highest work of separation less the cost of its two cuts, which is the potential's less what the bare slabs gain in DFT. Band edges are those of the unstrained bulk crystals in HSE06, plus any spin–orbit shift from r²SCAN in VASP, lined up by the atoms' potentials in each slab's middle, and followed to the interface along any field there.", "check_against_measurements": {"summary": "The valence offsets were compared with published measurements on 103 pairs, whatever face was measured, and the conduction offsets on 40, many of them derived from measured gaps. They were 0.91 and 0.93 eV off (root mean square). Half of the valence offsets were within 0.38 eV, but 19 missed by over 1 eV, and the worst by 3.9 eV. Sorted afterwards, those with a face that is said to be made neutral by a partly filled plane, or with a warning of a field, did no better than predicting no change, and those with a gap of over 6 eV were about 1.2 eV off. The work and the dipole are unchecked. About a fifth of the library was added after this comparison: most of its magnets, ordered alloys and semimetals, every crystal of over 24 atoms, and those with Pr, Nd or a noble gas.", "properties": {"valence offset": {"bar": "missed, with a mean error in a change of 0.92 eV, against a bar of 0.35 and 1.76 for predicting no change", "least_change_taken_as_resolved": "0.95 eV"}, "conduction offset": {"bar": "missed, with a mean error in a change of 0.70 eV, against a bar of 0.35 and 1.42 for predicting no change", "least_change_taken_as_resolved": "0.95 eV"}}}, "warnings": ["Under this face, InGaSb₂'s ordered cell has planes with unlike shares of In and Ga, where a random alloy's are alike. So its bare levels and the values belong to this ordering and ending, and needn't be the alloy's.", "InGaSb₂ is a small ordered cell, which stands for a crystal whose mixed atoms are usually disordered. Its gap and band edges may differ from a random one's by a few tenths of an eV.", "Only those faces of SrN₂O₆ that have small cells were tried, so it may have one of lower energy.", "Nothing tests how far the two crystals would react in time, or whether this interface could be grown. Other faces, endings or oxygen contents can give very different values."], "caution": "Some of these results are doubtful; see the notes after them.", "substrate": {"formula": "InGaSb2", "space_group": "P-4m2", "lattice_lengths_A": [4.445, 4.445, 6.388], "face": "(100)", "cells_in_the_ending": 1, "outer_planes_before_relaxing": "InSb, GaSb at 2.2 Å", "on_the_relaxed_bare_face": "each element's outermost atom lies at a depth of 0.0 Å for Sb, 0.7 Å for In and 2.4 Å for Ga", "hse06_gap_eV": 0.11, "r2scan_rvv10_gap_without_spin_orbit_coupling_eV": 0.06, "spin_orbit_coupling_included": true, "bare_ionisation_energy_eV": 4.44, "bare_electron_affinity_eV": 4.32}, "film": {"formula": "SrN2O6", "space_group": "Pa-3", "lattice_lengths_A": [7.684, 7.684, 7.684], "face": "(110)", "cells_in_the_ending": 1, "outer_planes_before_relaxing": "O₃, NO at 0.4 Å, Sr₂N₂O₂ at 1.4 Å, O₂ at 1.6 Å", "on_the_relaxed_bare_face": "each element's outermost atom lies at a depth of 0.0 Å for O, 0.6 Å for N and 2.1 Å for Sr", "note": "The lattice lengths are the unstrained crystal's, and the bare levels the strained film's.", "hse06_gap_eV": 5.78, "r2scan_rvv10_gap_without_spin_orbit_coupling_eV": 4.31, "spin_orbit_coupling_included": true, "bare_ionisation_energy_eV": 9.22, "bare_electron_affinity_eV": 3.44}, "fit": "1 cell of SrN₂O₆(110) on 3 of InGaSb₂(100), with [001] along [011], in 85.2 Å² and 186 atoms; the film is strained by +1.8% and +0.2% in the plane and −0.7% along its normal", "values": {"valence_offset_eV": -4.88, "conduction_offset_eV": 0.79, "work_of_separation_J_per_m2": 0.31, "shortest_distance_across_A": 2.35, "interface_dipole_eV": -0.09, "alignment": "straddling (type I), with the lower conduction edge in InGaSb₂ and the higher valence edge in InGaSb₂"}, "standard_errors": {"valence_offset_eV": 0.11, "conduction_offset_eV": 0.11, "interface_dipole_eV": 0.04, "shortest_distance_across_A": 0.11}, "definitions": {"valence_offset_eV": "The film's valence edge less the substrate's.", "conduction_offset_eV": "The film's conduction edge less the substrate's.", "work_of_separation_J_per_m2": "The energy to part the interface into two relaxed slabs, with the film still strained.", "shortest_distance_across_A": "The shortest distance between an atom of the substrate and one of the film.", "interface_dipole_eV": "How far joining raises the film's levels against the substrate's, from where a common vacuum level puts them.", "standard_errors": "Rough allowances for tied endings, a field in a slab, charge in r²SCAN's bands or a semimetal's gap on the k-mesh. They aren't statistical, and leave out the method's own error."}, "search": ["the learned potential PET-MAD, with D3's dispersion, relaxed 32 placings of 2 pairs of endings, and has a work of separation of 0.37 J/m² for this one", "InGaSb₂ ends, before relaxing and in one cell of its face, in InSb, GaSb at 2.2 Å", "SrN₂O₆ ends, before relaxing and in one cell of its face, in O₃, NO at 0.4 Å, Sr₂N₂O₂ at 1.4 Å, O₂ at 1.6 Å", "InGaSb₂'s indices are on its ordered cell's axes, and its (100) is the (110) face of its parent zincblende"], "other_endings": ["in the same DFT with InGaSb₂ ending in GaSb, InSb at 2.2 Å, which ranks 0.01 J/m² behind: valence offset −4.66 eV, conduction offset +1.01 eV, dipole −0.02 eV and work of separation 0.30 J/m², with a bare ionisation energy of 4.59 eV for InGaSb₂ and O–Ga nearest across (its joined cell's furthest atom, of O, moved 2.28 Å; less sure, for a rearranged joined cell, a rearranged bare slab and a slab that may have changed form)", "another pair of endings ties with the first, in this ranking or in the potential's alone, so its values could have come first"], "bonding": "shortest distance across 2.35 Å (O–In, the film's atom first); contacts within 1.17 times their covalent radii and 0.7 Å of both atoms' shortest: O–In 1.2 per nm² at 2.35 Å, Sr–Sb 2.3 per nm² at 3.44–3.90 Å", "structure": {"cell_A": [[4.445, 6.388, 0.0], [-8.889, 6.388, 0.0], [0.0, 0.0, 56.0]], "symbols": "Ga Sb In Sb Ga Sb In Sb Ga Sb In Sb Ga Sb In Sb Ga Sb In Sb Ga Sb In Sb Ga Sb In Sb Ga Sb In Sb Ga Sb In Sb Ga Sb In Sb Ga Sb In Sb Ga Sb In Sb Ga Sb In Sb Ga Sb In Sb Ga Sb In Sb O O O O N O O Sr Sr N N O O N O O O O O O O O N O O Sr Sr N N O O N O O O O O O O O N O O Sr Sr N N O O N O O O O O O O O N O O Sr Sr N N O O N O O O O O O O O N O O Sr Sr N N O O N O O O O O O O O N O O Sr Sr N N O O N O O O O O O O O N O O Sr Sr N N O O N O O O O", "substrate_atoms": 60, "positions_from_the_learned_potential_A": [[-2.23, 9.15, 8.03], [-4.45, 7.95, 7.17], [-4.44, 6.47, 9.6], [-2.22, 11.12, 9.76], [-2.22, 9.58, 11.93], [-4.44, 8.1, 11.93], [-4.44, 6.39, 14.15], [-2.22, 11.07, 14.15], [-2.22, 9.58, 16.38], [-4.44, 8.1, 16.38], [-4.44, 6.39, 18.6], [-2.22, 11.07, 18.6], [-2.22, 9.58, 20.82], [-4.44, 8.1, 20.82], [-4.46, 6.4, 23.06], [-2.22, 11.04, 23.03], [-2.24, 9.65, 25.34], [-4.45, 8.11, 25.26], [-4.41, 5.97, 27.1], [-2.19, 10.79, 27.72], [-6.67, 9.15, 8.03], [-0.0, 1.56, 7.17], [0.0, 0.08, 9.6], [2.22, 4.74, 9.76], [2.22, 3.19, 11.93], [0.0, 1.71, 11.93], [0.0, 0.0, 14.15], [2.22, 4.68, 14.15], [2.22, 3.19, 16.38], [0.0, 1.71, 16.38], [0.0, 0.0, 18.6], [2.22, 4.68, 18.6], [2.22, 3.19, 20.82], [0.0, 1.71, 20.82], [-8.87, 6.38, 23.04], [2.23, 4.67, 23.06], [2.24, 3.26, 25.38], [0.02, 1.76, 25.23], [-4.35, 12.35, 26.97], [2.2, 4.65, 27.64], [-2.23, 2.76, 8.03], [-0.0, 7.95, 7.17], [0.0, 6.47, 9.6], [-2.22, 4.74, 9.76], [-2.22, 3.19, 11.93], [-0.0, 8.1, 11.93], [-0.0, 6.39, 14.15], [-2.22, 4.68, 14.15], [-2.22, 3.19, 16.38], [-0.0, 8.1, 16.38], [-0.0, 6.39, 18.6], [-2.22, 4.68, 18.6], [-2.22, 3.19, 20.82], [-0.0, 8.1, 20.82], [0.01, 6.4, 23.08], [-2.22, 4.69, 23.01], [-2.2, 3.28, 25.29], [0.01, 8.18, 25.25], [-0.07, 6.25, 27.28], [-2.14, 4.43, 27.61], [-4.11, 6.51, 48.83], [-5.97, 7.65, 48.81], [-4.74, 10.74, 48.0], [-0.12, 2.29, 48.06], [-4.89, 7.34, 48.31], [-4.53, 7.89, 47.22], [-1.9, 1.6, 47.04], [-6.75, 9.45, 46.94], [-2.47, 6.43, 46.83], [-0.77, 2.09, 47.03], [-4.05, 10.82, 46.97], [-2.86, 11.17, 47.0], [-0.08, 5.26, 47.26], [0.52, 5.9, 46.37], [-4.58, 10.5, 45.85], [-0.25, 2.42, 45.91], [-2.74, 4.07, 45.78], [-4.57, 5.21, 45.7], [1.61, 5.51, 45.92], [-0.0, 6.95, 45.91], [-2.38, 8.63, 45.43], [-6.71, 7.28, 45.31], [-3.92, 4.21, 45.36], [-4.42, 3.36, 44.61], [-6.62, 9.18, 44.28], [-2.48, 11.21, 44.35], [2.09, 8.02, 44.41], [-2.45, 8.08, 44.32], [-6.72, 7.94, 44.25], [-2.52, 6.82, 44.25], [4.05, 6.29, 44.05], [3.49, 5.44, 43.32], [-2.45, 8.75, 43.28], [-6.82, 7.35, 43.15], [-0.33, 2.84, 43.07], [-2.04, 4.16, 42.95], [-4.73, 10.88, 42.85], [2.28, 5.54, 43.05], [-0.04, 7.31, 42.71], [-4.73, 5.5, 42.69], [-0.87, 3.85, 42.6], [-0.26, 4.57, 41.76], [-6.49, 4.76, 41.64], [-2.4, 6.39, 41.61], [2.04, 3.2, 41.61], [-5.32, 5.24, 41.61], [0.52, 7.55, 41.61], [1.69, 8.03, 41.59], [-4.55, 8.21, 41.46], [-3.93, 8.92, 40.63], [-0.08, 7.29, 40.53], [-4.77, 5.48, 40.51], [-7.1, 7.33, 40.18], [-0.16, 1.77, 40.55], [-2.71, 8.8, 40.41], [-4.56, 9.77, 39.97], [2.11, 5.39, 40.06], [-2.45, 4.11, 39.95], [0.56, 0.95, 39.94], [0.03, 0.18, 39.09], [-1.82, 5.89, 38.91], [2.04, 7.99, 38.91], [-2.4, 11.18, 38.91], [1.89, 4.84, 38.95], [-2.25, 4.73, 38.87], [1.44, 3.67, 38.91], [-0.39, 9.41, 38.73], [-0.92, 8.63, 37.88], [2.1, 5.48, 37.89], [-2.46, 4.2, 37.75], [-4.7, 6.19, 37.85], [-6.55, 7.18, 37.4], [-0.2, 7.82, 37.27], [-2.15, 8.65, 37.64], [-4.48, 10.5, 37.31], [-0.28, 2.31, 37.29], [-5.32, 7.05, 37.2], [-4.7, 7.76, 36.37], [-2.04, 1.56, 36.24], [2.04, 3.2, 36.21], [-2.4, 6.39, 36.21], [-0.88, 2.05, 36.22], [-3.92, 10.74, 36.21], [-2.76, 11.22, 36.19], [-0.1, 5.01, 36.06], [0.51, 5.72, 35.23], [-4.52, 10.48, 35.14], [-0.33, 2.27, 35.11], [-2.69, 4.02, 34.77], [-4.55, 5.11, 34.98], [1.69, 5.44, 34.9], [-0.04, 6.72, 34.71], [-2.42, 8.61, 34.75], [-6.74, 7.3, 34.4], [-3.9, 4.16, 34.5], [-4.47, 3.34, 33.74], [-6.8, 9.26, 33.48], [-2.4, 11.19, 33.56], [1.97, 7.99, 33.53], [-2.53, 8.03, 33.66], [-6.82, 8.0, 33.38], [-2.55, 6.77, 33.61], [4.03, 6.33, 33.25], [3.53, 5.55, 32.43], [-2.63, 8.68, 32.6], [-6.91, 7.48, 32.25], [-0.45, 2.61, 31.73], [-2.15, 3.92, 31.96], [-4.72, 10.94, 32.02], [2.36, 5.74, 32.01], [0.07, 7.65, 31.41], [-4.7, 5.68, 32.05], [-0.99, 3.72, 31.56], [-0.36, 4.64, 30.98], [-1.66, 10.72, 31.09], [-2.41, 6.51, 31.05], [2.03, 3.35, 30.95], [-5.02, 4.92, 31.08], [0.44, 7.58, 30.21], [1.57, 7.79, 29.84], [-4.56, 8.46, 30.62], [-4.86, 7.9, 29.55], [-0.49, 7.23, 29.36], [-4.21, 4.79, 30.14], [-3.92, 7.31, 28.92], [-6.01, 7.91, 29.11]], "relaxed_positions_A": [[-2.23, 9.15, 8.03], [-4.45, 7.95, 7.17], [-4.44, 6.47, 9.6], [-2.22, 11.12, 9.76], [-2.22, 9.58, 11.93], [-4.44, 8.1, 11.93], [-4.44, 6.39, 14.15], [-2.22, 11.07, 14.15], [-2.22, 9.58, 16.38], [-4.44, 8.1, 16.38], [-4.44, 6.39, 18.6], [-2.22, 11.07, 18.6], [-2.22, 9.58, 20.82], [-4.44, 8.1, 20.82], [-4.45, 6.39, 23.04], [-2.21, 11.05, 23.04], [-2.24, 9.61, 25.29], [-4.43, 8.07, 25.29], [-4.43, 5.88, 27.05], [-2.21, 10.72, 27.69], [-6.67, 9.15, 8.03], [-0.0, 1.56, 7.17], [0.0, 0.08, 9.6], [2.22, 4.74, 9.76], [2.22, 3.19, 11.93], [0.0, 1.71, 11.93], [0.0, 0.0, 14.15], [2.22, 4.68, 14.15], [2.22, 3.19, 16.38], [0.0, 1.71, 16.38], [0.0, 0.0, 18.6], [2.22, 4.68, 18.6], [2.22, 3.19, 20.82], [0.0, 1.71, 20.82], [-8.86, 6.39, 23.04], [2.25, 4.67, 23.07], [2.28, 3.24, 25.34], [0.06, 1.77, 25.25], [-4.3, 12.39, 26.99], [2.26, 4.65, 27.63], [-2.23, 2.76, 8.03], [-0.0, 7.95, 7.17], [0.0, 6.47, 9.6], [-2.22, 4.74, 9.76], [-2.22, 3.19, 11.93], [0.0, 8.1, 11.93], [0.0, 6.39, 14.15], [-2.22, 4.68, 14.15], [-2.22, 3.19, 16.38], [0.0, 8.1, 16.38], [0.0, 6.39, 18.6], [-2.22, 4.68, 18.6], [-2.22, 3.19, 20.82], [0.0, 8.1, 20.82], [0.04, 6.41, 23.07], [-2.2, 4.71, 23.02], [-2.15, 3.28, 25.27], [0.05, 8.21, 25.25], [0.01, 6.21, 27.17], [-2.1, 4.45, 27.63], [-4.14, 6.5, 48.73], [-6.0, 7.64, 48.71], [-4.77, 10.73, 47.9], [-0.15, 2.28, 47.96], [-4.92, 7.33, 48.21], [-4.56, 7.88, 47.12], [-1.94, 1.59, 46.93], [-6.78, 9.44, 46.84], [-2.5, 6.42, 46.73], [-0.8, 2.08, 46.93], [-4.08, 10.81, 46.87], [-2.9, 11.16, 46.9], [-0.11, 5.25, 47.16], [0.49, 5.89, 46.27], [-4.61, 10.49, 45.75], [-0.28, 2.41, 45.81], [-2.77, 4.06, 45.68], [-4.6, 5.2, 45.6], [1.58, 5.5, 45.82], [-0.03, 6.94, 45.81], [-2.41, 8.62, 45.33], [-6.74, 7.27, 45.21], [-3.95, 4.2, 45.26], [-4.45, 3.35, 44.5], [-6.65, 9.17, 44.18], [-2.51, 11.2, 44.25], [2.06, 8.01, 44.31], [-2.48, 8.07, 44.22], [-6.75, 7.93, 44.15], [-2.55, 6.81, 44.15], [4.02, 6.28, 43.95], [3.46, 5.43, 43.22], [-2.48, 8.74, 43.17], [-6.85, 7.34, 43.05], [-0.36, 2.83, 42.97], [-2.07, 4.15, 42.85], [-4.76, 10.87, 42.75], [2.25, 5.53, 42.95], [-0.07, 7.3, 42.61], [-4.76, 5.49, 42.59], [-0.9, 3.84, 42.5], [-0.29, 4.56, 41.66], [-6.52, 4.75, 41.54], [-2.44, 6.39, 41.51], [2.01, 3.19, 41.51], [-5.36, 5.23, 41.51], [0.49, 7.54, 41.51], [1.65, 8.02, 41.48], [-4.58, 8.2, 41.36], [-3.96, 8.91, 40.53], [-0.11, 7.28, 40.43], [-4.8, 5.47, 40.41], [-7.13, 7.32, 40.08], [-0.19, 1.76, 40.45], [-2.74, 8.79, 40.31], [-4.59, 9.76, 39.87], [2.08, 5.38, 39.96], [-2.48, 4.1, 39.85], [0.52, 0.94, 39.84], [-0.0, 0.17, 38.99], [-1.86, 5.89, 38.81], [2.01, 7.98, 38.81], [-2.43, 11.17, 38.81], [1.86, 4.83, 38.85], [-2.28, 4.72, 38.77], [1.41, 3.66, 38.81], [-0.42, 9.4, 38.63], [-0.95, 8.62, 37.78], [2.07, 5.47, 37.79], [-2.49, 4.19, 37.65], [-4.73, 6.18, 37.75], [-6.58, 7.17, 37.29], [-0.23, 7.81, 37.17], [-2.18, 8.64, 37.54], [-4.52, 10.49, 37.21], [-0.31, 2.3, 37.19], [-5.35, 7.04, 37.1], [-4.73, 7.75, 36.26], [-2.07, 1.55, 36.14], [2.01, 3.19, 36.11], [-2.43, 6.38, 36.11], [-0.91, 2.04, 36.12], [-3.95, 10.73, 36.11], [-2.79, 11.21, 36.09], [-0.14, 5.0, 35.96], [0.48, 5.71, 35.13], [-4.55, 10.47, 35.03], [-0.36, 2.27, 35.02], [-2.78, 4.01, 34.79], [-4.61, 5.16, 34.9], [1.66, 5.43, 34.8], [-0.07, 6.72, 34.62], [-2.47, 8.59, 34.69], [-6.79, 7.32, 34.35], [-3.97, 4.18, 34.46], [-4.53, 3.37, 33.69], [-6.81, 9.27, 33.41], [-2.43, 11.22, 33.4], [1.92, 8.01, 33.36], [-2.61, 8.02, 33.59], [-6.85, 8.01, 33.32], [-2.6, 6.76, 33.53], [4.01, 6.33, 33.2], [3.5, 5.53, 32.39], [-2.75, 8.68, 32.55], [-6.94, 7.47, 32.2], [-0.43, 2.65, 31.8], [-2.1, 4.01, 32.09], [-4.74, 10.94, 31.97], [2.32, 5.71, 31.99], [-0.05, 7.59, 31.59], [-4.74, 5.67, 31.9], [-0.97, 3.77, 31.62], [-0.37, 4.66, 30.96], [-1.6, 10.53, 31.08], [-2.43, 6.5, 30.92], [1.98, 3.36, 30.81], [-4.96, 4.75, 31.04], [0.44, 7.59, 30.41], [1.6, 7.89, 30.21], [-4.64, 8.53, 30.55], [-4.97, 7.84, 29.56], [-0.35, 7.26, 29.47], [-4.08, 4.49, 30.2], [-4.07, 7.12, 29.01], [-6.12, 7.87, 29.11]], "largest_force_eV_per_A": 0.157}, "notes_on_the_results": {"warnings": ["r²SCAN inverts InGaSb₂'s bands, at least with spin–orbit coupling, so its shifts are those of its p and s levels at Γ, which were told apart once beforehand. Its edges are less sure for that.", "The joined cell has rearranged, moving an atom of O in SrN₂O₆ by 2.4 Å, and another search could end elsewhere.", "Alone, the slab of SrN₂O₆ has rearranged, moving an atom of O by 1.4 Å. Its bare levels are that slab's, and the work is measured against it.", "In the joined cell, through much of the slab of SrN₂O₆, some distances between neighbours have changed by about 0.3 Å beyond any strain, so it may no longer have the structure that is named."]}, "run_times": ["structure search with the learned potential PET-MAD and D3 (186 atoms): 898 s on 16 vCPUs (AMD EPYC).", "r²SCAN+rVV10 potentials and edges of a bulk crystal in our DFT code, 2 runs (4 to 36 atoms): 4 to 6 s each on 16 vCPUs (AMD EPYC).", "HSE06 band edges of a bulk crystal in our DFT code (4 atoms): 6 s on 16 vCPUs (AMD EPYC).", "HSE06 band edges of a bulk crystal in our DFT code (36 atoms): 16 s on 60 vCPUs (AMD EPYC).", "r²SCAN+rVV10 relaxation of a slab in our DFT code, 5 runs (60 to 186 atoms): 54 to 1,126 s each on 16 vCPUs (AMD EPYC, Intel Xeon).", "r²SCAN+rVV10 single point of a slab in our DFT code, 5 runs (60 to 186 atoms): 73 to 315 s each on 16 vCPUs (Intel Xeon)."]}